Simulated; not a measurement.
{"material": "amorphous Si₈₉Mg₁₁ oxide", "family": "silicate, aluminate and oxynitride glasses", "design": {"Al": 0, "Mg": 11, "Sr": 0, "La": 0, "Y": 0, "Sc": 0, "Ta": 0, "Ti": 0, "nitrogen": 0}, "nominal_atomic_percent": {"Si": 30.8, "Mg": 3.81, "O": 65.4}, "method": "One small cell of this glass, which a learned potential quenched from the melt. r²SCAN in the DFT code relaxed the atoms without spin, in a cell whose volume the potential had set, and HSE06 was run on the result. A gap lies between a cell's highest filled and lowest empty levels at Γ, so tail and defect states count. The formation energy is from the elements' crystals and O₂ and N₂ molecules, with no correction. The quench is many orders of magnitude faster than any real melt's, and the glass has no hydrogen or pores, so a deposited film may be denser or lighter. This composition may crystallise or unmix when it is really melted.", "check_against_measurements": "None of these values has been checked against measurements.", "atoms_in_the_cell": {"Mg": 3, "O": 53, "Si": 25}, "shows_crystalline_order": false, "formation_energy_ev_per_atom": -2.878, "r2scan_gap_ev": 4.482, "hse06_gap_ev": 5.544, "relaxation": {"converged": true, "steps": 5, "energy_change_ev": -0.1, "largest_force_left_ev_per_angstrom": 0.061}, "structure_from_the_learned_potential": {"cubic_cell_side_angstrom": 10.644, "positions_angstrom": {"Mg": [[6.303, 8.502, 9.008], [5.594, 9.551, 1.844], [2.402, 10.548, 1.741]], "O": [[4.987, 10.321, 8.28], [9.32, 0.151, 1.346], [0.002, 8.617, 1.374], [5.85, 2.831, 1.648], [8.689, 5.701, 9.423], [9.253, 5.862, 6.676], [9.348, 4.441, 4.28], [9.403, 10.142, 4.064], [3.861, 6.262, 1.009], [7.166, 7.172, 7.95], [6.396, 0.428, 6.169], [7.147, 10.299, 2.627], [1.393, 1.485, 2.085], [7.028, 3.761, 3.672], [3.833, 0.873, 6.275], [10.242, 4.295, 0.232], [1.107, 6.521, 2.256], [4.4, 0.505, 1.685], [0.726, 2.433, 9.443], [8.772, 1.903, 3.055], [3.532, 2.889, 2.693], [7.314, 4.42, 7.649], [3.142, 5.676, 3.561], [10.63, 3.618, 6.362], [4.552, 7.807, 3.048], [7.795, 4.778, 1.28], [5.19, 8.441, 0.047], [2.577, 8.425, 0.806], [9.115, 9.558, 6.766], [7.513, 10.296, 8.543], [1.417, 7.092, 7.466], [5.643, 5.445, 2.564], [10.506, 0.265, 8.361], [1.563, 4.89, 9.027], [0.873, 7.02, 10.191], [5.243, 1.518, 4.014], [2.952, 7.778, 5.293], [0.674, 9.04, 5.675], [6.318, 2.027, 8.266], [9.378, 9.214, 9.763], [8.926, 2.197, 7.877], [8.353, 2.426, 5.523], [1.205, 3.986, 3.107], [4.806, 9.627, 4.728], [2.552, 0.819, 8.668], [0.741, 5.821, 4.893], [2.094, 3.677, 0.673], [7.92, 3.24, 9.953], [0.938, 10.563, 10.595], [2.716, 9.297, 7.36], [10.506, 0.991, 5.911], [3.309, 7.036, 9.267], [2.505, 9.507, 3.332]], "Si": [[8.087, 5.876, 7.883], [10.144, 5.0, 5.593], [1.783, 6.498, 8.935], [8.42, 3.108, 4.07], [4.274, 6.24, 2.579], [6.572, 4.192, 2.2], [10.087, 10.086, 5.53], [9.689, 2.288, 6.437], [1.881, 8.266, 6.422], [9.158, 9.987, 8.33], [2.0, 2.93, 2.147], [3.599, 8.713, 4.112], [10.167, 9.818, 0.434], [0.994, 3.849, 10.161], [4.776, 1.884, 2.473], [5.061, 0.494, 5.225], [3.816, 7.581, 0.073], [3.483, 0.021, 7.629], [7.604, 3.014, 8.395], [6.332, 0.507, 7.771], [1.516, 5.513, 3.477], [1.156, 7.565, 1.047], [1.046, 0.884, 9.264], [8.599, 0.27, 2.823], [8.676, 4.54, 10.572]]}}, "structure_relaxed_by_dft": {"cubic_cell_side_angstrom": 10.644, "positions_angstrom": {"Mg": [[6.25, 8.483, 8.959], [5.589, 9.56, 1.911], [2.389, 10.557, 1.772]], "O": [[5.005, 10.302, 8.275], [9.301, 0.125, 1.349], [0.005, 8.614, 1.382], [5.859, 2.816, 1.657], [8.681, 5.695, 9.408], [9.259, 5.884, 6.663], [9.368, 4.43, 4.268], [9.421, 10.147, 4.073], [3.845, 6.262, 1.021], [7.159, 7.168, 7.931], [6.39, 0.403, 6.15], [7.146, 10.314, 2.682], [1.389, 1.503, 2.039], [7.044, 3.77, 3.671], [3.847, 0.865, 6.297], [10.232, 4.302, 0.229], [1.121, 6.513, 2.267], [4.382, 0.489, 1.736], [0.736, 2.44, 9.473], [8.781, 1.905, 3.04], [3.528, 2.895, 2.668], [7.349, 4.411, 7.622], [3.141, 5.663, 3.572], [10.594, 3.626, 6.385], [4.529, 7.807, 3.04], [7.778, 4.768, 1.254], [5.192, 8.433, 0.039], [2.584, 8.438, 0.804], [9.124, 9.576, 6.769], [7.505, 10.289, 8.53], [1.417, 7.105, 7.487], [5.639, 5.438, 2.555], [10.521, 0.279, 8.362], [1.557, 4.892, 9.015], [0.887, 7.003, 10.208], [5.229, 1.545, 4.025], [2.967, 7.784, 5.315], [0.701, 9.057, 5.69], [6.321, 2.027, 8.245], [9.371, 9.232, 9.755], [8.914, 2.153, 7.852], [8.363, 2.42, 5.505], [1.196, 3.972, 3.112], [4.762, 9.652, 4.68], [2.566, 0.816, 8.695], [0.748, 5.814, 4.904], [2.092, 3.729, 0.683], [7.937, 3.228, 9.924], [0.931, 10.558, 10.596], [2.727, 9.296, 7.379], [10.533, 0.998, 5.909], [3.322, 7.039, 9.272], [2.454, 9.475, 3.33]], "Si": [[8.089, 5.88, 7.866], [10.137, 4.996, 5.59], [1.795, 6.494, 8.949], [8.432, 3.11, 4.057], [4.275, 6.235, 2.587], [6.574, 4.18, 2.196], [10.109, 10.099, 5.534], [9.687, 2.279, 6.422], [1.898, 8.266, 6.433], [9.165, 10.016, 8.324], [1.995, 2.938, 2.133], [3.566, 8.705, 4.1], [10.164, 9.814, 0.436], [0.994, 3.875, 10.174], [4.767, 1.886, 2.477], [5.049, 0.498, 5.211], [3.818, 7.579, 0.087], [3.489, 0.023, 7.637], [7.614, 3.006, 8.369], [6.34, 0.507, 7.749], [1.52, 5.494, 3.487], [1.169, 7.564, 1.061], [1.052, 0.895, 9.283], [8.602, 0.277, 2.836], [8.666, 4.533, 10.551]]}}, "run_times": ["a learned potential's quench at 7 K/ps in LAMMPS, 4 melts to a run, 4 runs (399 to 401 atoms): 3,807 to 4,211 s each on 4 vCPUs (AMD EPYC).", "a learned potential's quench of 6 small cells in LAMMPS (81 atoms): 192 s on 4 vCPUs (Intel Xeon).", "r²SCAN relaxation, 6 runs (81 atoms): 17 to 93 s each on 16 vCPUs (AMD EPYC, Intel Xeon).", "r²SCAN single point, 6 runs (81 atoms): 7 to 23 s each on 16 vCPUs (Intel Xeon).", "HSE06 single point, 6 runs (81 atoms): 14 to 40 s each on 16 vCPUs (AMD EPYC, Intel Xeon)."]}